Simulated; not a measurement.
{"material": "Pbam Bi₂Al₄O₉(010) on P-4m2 InGaSb₂(100) [zincblende (110)]", "family": "junctions of semiconductors and insulators", "design": {"substrate": "InGaSb2", "film": "Bi2Al4O9", "fit": 1}, "method": "One abrupt interface between two stoichiometric slabs in vacuum, at 0 K, with the film strained to the substrate. Indices are on the axes of each space group's standard setting. Each crystal was relaxed beforehand in r²SCAN+rVV10 in VASP. The learned potential PET-MAD ranked its faces and endings, and with D3 chose the arrangement, and but for magnetic metals and some other magnets set the film's thinning and inner displacements and each slab's far face, which DFT holds as they are. r²SCAN+rVV10 in our DFT code (PAW, 480 eV, dipole correction) relaxed up to 6 Å on each side of the interface, and the same atoms of each slab alone, for up to three pairs of endings. The values are those of the pair with the highest work of separation less the cost of its two cuts, which is the potential's less what the bare slabs gain in DFT. Band edges are those of the unstrained bulk crystals in HSE06, plus any spin–orbit shift from r²SCAN in VASP, lined up by the atoms' potentials in each slab's middle, and followed to the interface along any field there.", "check_against_measurements": {"summary": "The valence offsets were compared with published measurements on 103 pairs, whatever face was measured, and the conduction offsets on 40, many of them derived from measured gaps. They were 0.91 and 0.93 eV off (root mean square). Half of the valence offsets were within 0.38 eV, but 19 missed by over 1 eV, and the worst by 3.9 eV. Sorted afterwards, those with a face that is said to be made neutral by a partly filled plane, or with a warning of a field, did no better than predicting no change, and those with a gap of over 6 eV were about 1.2 eV off. The work and the dipole are unchecked. About a fifth of the library was added after this comparison: most of its magnets, ordered alloys and semimetals, every crystal of over 24 atoms, and those with Pr, Nd or a noble gas.", "properties": {"valence offset": {"bar": "missed, with a mean error in a change of 0.92 eV, against a bar of 0.35 and 1.76 for predicting no change", "least_change_taken_as_resolved": "0.95 eV"}, "conduction offset": {"bar": "missed, with a mean error in a change of 0.70 eV, against a bar of 0.35 and 1.42 for predicting no change", "least_change_taken_as_resolved": "0.95 eV"}}}, "warnings": ["Under this face, InGaSb₂'s ordered cell has planes with unlike shares of In and Ga, where a random alloy's are alike. So its bare levels and the values belong to this ordering and ending, and needn't be the alloy's.", "InGaSb₂ is a small ordered cell, which stands for a crystal whose mixed atoms are usually disordered. Its gap and band edges may differ from a random one's by a few tenths of an eV.", "Only those faces of Bi₂Al₄O₉ that have small cells were tried, so it may have one of lower energy.", "Nothing tests how far the two crystals would react in time, or whether this interface could be grown. Other faces, endings or oxygen contents can give very different values."], "caution": "Some of these results are doubtful; see the notes after them.", "substrate": {"formula": "InGaSb2", "space_group": "P-4m2", "lattice_lengths_A": [4.445, 4.445, 6.388], "face": "(100)", "cells_in_the_ending": 1, "outer_planes_before_relaxing": "InSb, GaSb at 2.2 Å", "on_the_relaxed_bare_face": "each element's outermost atom lies at a depth of 0.0 Å for Sb, 0.7 Å for In and 2.4 Å for Ga", "hse06_gap_eV": 0.11, "r2scan_rvv10_gap_without_spin_orbit_coupling_eV": 0.06, "spin_orbit_coupling_included": true, "bare_ionisation_energy_eV": 4.44, "bare_electron_affinity_eV": 4.33}, "film": {"formula": "Bi2Al4O9", "space_group": "Pbam", "lattice_lengths_A": [7.695, 8.102, 5.677], "face": "(010)", "cells_in_the_ending": 1, "outer_planes_before_relaxing": "Bi, O₂ at 0.3 Å, Al at 1.4 Å, O₂ at 2.1 Å", "on_the_relaxed_bare_face": "each element's outermost atom lies at a depth of 0.0 Å for Bi, 0.2 Å for O and 1.6 Å for Al", "note": "The lattice lengths are the unstrained crystal's, and the bare levels the strained film's.", "hse06_gap_eV": 3.86, "r2scan_rvv10_gap_without_spin_orbit_coupling_eV": 3.17, "spin_orbit_coupling_included": true, "bare_ionisation_energy_eV": 6.42, "bare_electron_affinity_eV": 2.57}, "fit": "2 cells of Bi₂Al₄O₉(010) on 3 of InGaSb₂(100), with [100] along [011], in 85.2 Å² and 210 atoms; the film is strained by +1.2% and −3.7% in the plane and +0.7% along its normal", "values": {"valence_offset_eV": -2.84, "conduction_offset_eV": 0.91, "work_of_separation_J_per_m2": 0.25, "shortest_distance_across_A": 2.23, "interface_dipole_eV": -0.85, "alignment": "straddling (type I), with the lower conduction edge in InGaSb₂ and the higher valence edge in InGaSb₂"}, "standard_errors": {}, "definitions": {"valence_offset_eV": "The film's valence edge less the substrate's.", "conduction_offset_eV": "The film's conduction edge less the substrate's.", "work_of_separation_J_per_m2": "The energy to part the interface into two relaxed slabs, with the film still strained.", "shortest_distance_across_A": "The shortest distance between an atom of the substrate and one of the film.", "interface_dipole_eV": "How far joining raises the film's levels against the substrate's, from where a common vacuum level puts them."}, "search": ["the learned potential PET-MAD, with D3's dispersion, relaxed 32 placings of 2 pairs of endings, and has a work of separation of 0.24 J/m² for this one", "InGaSb₂ ends, before relaxing and in one cell of its face, in InSb, GaSb at 2.2 Å", "Bi₂Al₄O₉ ends, before relaxing and in one cell of its face, in Bi, O₂ at 0.3 Å, Al at 1.4 Å, O₂ at 2.1 Å", "InGaSb₂'s indices are on its ordered cell's axes, and its (100) is the (110) face of its parent zincblende"], "other_endings": ["in the same DFT with InGaSb₂ ending in GaSb, InSb at 2.2 Å, which ranks 0.07 J/m² behind: valence offset −2.99 eV, conduction offset +0.76 eV, dipole −1.15 eV and work of separation 0.18 J/m², with a bare ionisation energy of 4.59 eV for InGaSb₂ and O–Ga nearest across (its joined cell's furthest atom, of O, moved 1.31 Å; less sure, for a rearranged joined cell)"], "bonding": "shortest distance across 2.23 Å (O–In, the film's atom first); contacts within 1.17 times their covalent radii and 0.7 Å of both atoms' shortest: O–In 2.3 per nm² at 2.23–2.28 Å, Bi–Sb 1.2 per nm² at 2.99 Å", "structure": {"cell_A": [[4.445, 6.388, 0.0], [-8.889, 6.388, 0.0], [0.0, 0.0, 57.6]], "symbols": "Ga Sb In Sb Ga Sb In Sb Ga Sb In Sb Ga Sb In Sb Ga Sb In Sb Ga Sb In Sb Ga Sb In Sb Ga Sb In Sb Ga Sb In Sb Ga Sb In Sb Ga Sb In Sb Ga Sb In Sb Ga Sb In Sb Ga Sb In Sb Ga Sb In Sb Bi O O Al O O Al Al O O O Al Bi O O O O Bi Al O O Al Al O O O Al Bi O O O O Bi Al O O Al Al O O O Al Bi O O O O Bi Al O O Al Al O O O Al Bi O O O O Bi Al O O Al Al O O O Al O O Bi Bi O O Al O O Al Al O O O Al Bi O O O O Bi Al O O Al Al O O O Al Bi O O O O Bi Al O O Al Al O O O Al Bi O O O O Bi Al O O Al Al O O O Al Bi O O O O Bi Al O O Al Al O O O Al O O Bi", "substrate_atoms": 60, "positions_from_the_learned_potential_A": [[-2.23, 9.15, 7.68], [-4.45, 7.95, 6.82], [-4.44, 6.47, 9.25], [-2.22, 11.12, 9.41], [-2.22, 9.58, 11.58], [-4.44, 8.1, 11.58], [-4.44, 6.39, 13.8], [-2.22, 11.07, 13.8], [-2.22, 9.58, 16.03], [-4.44, 8.1, 16.03], [-4.44, 6.39, 18.25], [-2.22, 11.07, 18.25], [-2.22, 9.58, 20.47], [-4.44, 8.1, 20.47], [-4.48, 6.44, 22.73], [-2.25, 11.12, 22.57], [-2.21, 9.57, 24.71], [-4.43, 8.19, 24.95], [-4.39, 5.96, 26.63], [-6.95, 5.23, 26.25], [-6.67, 9.15, 7.68], [-0.0, 1.56, 6.82], [0.0, 0.08, 9.25], [2.22, 4.74, 9.41], [2.22, 3.19, 11.58], [0.0, 1.71, 11.58], [0.0, 0.0, 13.8], [2.22, 4.68, 13.8], [2.22, 3.19, 16.03], [0.0, 1.71, 16.03], [0.0, 0.0, 18.25], [2.22, 4.68, 18.25], [2.22, 3.19, 20.47], [0.0, 1.71, 20.47], [-0.03, 0.07, 22.82], [2.23, 4.68, 22.71], [2.23, 3.33, 25.03], [-0.01, 1.81, 25.09], [4.04, 6.63, 27.47], [2.2, 4.48, 27.42], [-2.23, 2.76, 7.68], [-0.0, 7.95, 6.82], [0.0, 6.47, 9.25], [-2.22, 4.74, 9.41], [-2.22, 3.19, 11.58], [-0.0, 8.1, 11.58], [-0.0, 6.39, 13.8], [-2.22, 4.68, 13.8], [-2.22, 3.19, 16.03], [-0.0, 8.1, 16.03], [-0.0, 6.39, 18.25], [-2.22, 4.68, 18.25], [-2.22, 3.19, 20.47], [-0.0, 8.1, 20.47], [0.0, 6.38, 22.7], [-2.26, 4.71, 22.67], [-2.19, 3.32, 24.95], [0.02, 8.14, 24.91], [-0.04, 5.92, 26.63], [-2.26, 4.44, 27.39], [-0.76, 4.64, 50.78], [-0.67, 3.02, 49.55], [-7.18, 8.15, 50.58], [0.96, 2.51, 49.21], [1.94, 4.0, 48.9], [-0.19, 5.74, 49.03], [-5.31, 10.35, 48.05], [1.38, 5.52, 48.03], [0.85, 1.53, 47.77], [0.91, 7.24, 47.56], [3.2, 5.72, 47.69], [-0.29, 0.56, 46.87], [-1.39, 4.08, 46.84], [0.82, 4.71, 46.49], [-5.85, 9.48, 46.5], [-8.05, 6.22, 45.71], [-1.37, 1.48, 45.8], [1.04, 7.3, 45.42], [1.8, 3.72, 45.39], [0.91, 2.35, 44.76], [-1.3, 3.97, 44.65], [-0.81, 2.24, 44.09], [-7.54, 7.08, 44.08], [2.49, 4.66, 44.08], [-2.6, 2.15, 43.52], [-0.36, 0.59, 43.38], [3.16, 5.61, 42.78], [-0.45, 5.18, 42.73], [-0.28, 3.07, 42.4], [-6.94, 7.85, 42.39], [-4.72, 11.04, 41.69], [1.94, 6.26, 41.68], [-2.67, 1.99, 41.35], [0.94, 2.42, 41.3], [1.87, 3.78, 40.7], [-0.38, 5.35, 40.57], [-5.32, 10.28, 40.0], [1.42, 5.43, 40.0], [0.28, 1.46, 40.0], [0.92, 7.17, 39.44], [3.12, 5.54, 39.3], [-0.4, 0.51, 38.7], [-1.23, 4.14, 38.65], [0.81, 4.67, 38.31], [-5.84, 9.45, 38.32], [-8.06, 6.25, 37.6], [-1.41, 1.47, 37.61], [1.0, 7.33, 37.27], [1.82, 3.71, 37.22], [0.9, 2.34, 36.62], [-1.3, 3.97, 36.49], [-0.81, 2.24, 35.93], [-7.54, 7.08, 35.92], [2.49, 4.66, 35.92], [-2.59, 2.17, 35.32], [-0.37, 0.59, 35.23], [3.17, 5.62, 34.63], [-0.47, 5.14, 34.54], [-0.3, 3.02, 34.18], [-6.97, 7.85, 34.21], [-4.74, 11.03, 33.55], [1.96, 6.25, 33.48], [-2.56, 2.06, 33.18], [0.89, 2.31, 33.04], [1.8, 3.65, 32.32], [-0.37, 5.32, 32.4], [-5.28, 10.25, 32.0], [1.41, 5.4, 31.93], [0.13, 1.2, 31.94], [0.73, 6.85, 30.98], [3.02, 5.34, 31.06], [-0.4, 0.31, 30.55], [-8.17, 6.07, 29.31], [-1.27, 1.27, 29.3], [1.15, 8.02, 29.24], [-5.21, 7.84, 50.78], [-5.12, 6.22, 49.55], [-2.73, 4.96, 50.58], [-3.49, 5.71, 49.21], [-2.51, 7.19, 48.9], [-4.64, 8.94, 49.03], [-0.87, 7.15, 48.05], [-3.06, 8.71, 48.03], [-3.59, 4.72, 47.77], [-3.54, 10.43, 47.56], [-1.25, 8.92, 47.69], [-4.73, 3.76, 46.87], [-5.84, 7.28, 46.84], [-3.62, 7.9, 46.49], [-1.41, 6.29, 46.5], [-3.61, 3.02, 45.71], [-5.81, 4.68, 45.8], [-3.41, 10.49, 45.42], [-2.65, 6.91, 45.39], [-3.54, 5.54, 44.76], [-5.75, 7.17, 44.65], [-5.25, 5.43, 44.09], [-3.1, 3.89, 44.08], [-1.96, 7.86, 44.08], [-7.04, 5.35, 43.52], [-4.8, 3.78, 43.38], [-1.28, 8.81, 42.78], [-4.9, 8.38, 42.73], [-4.73, 6.26, 42.4], [-2.49, 4.65, 42.39], [-0.27, 7.85, 41.69], [-2.51, 9.46, 41.68], [-7.12, 5.19, 41.35], [-3.5, 5.61, 41.3], [-2.58, 6.98, 40.7], [-4.82, 8.54, 40.57], [-0.88, 7.08, 40.0], [-3.03, 8.63, 40.0], [-4.17, 4.66, 40.0], [-3.53, 10.36, 39.44], [-1.33, 8.73, 39.3], [-4.84, 3.71, 38.7], [-5.67, 7.33, 38.65], [-3.63, 7.86, 38.31], [-1.4, 6.25, 38.32], [-3.62, 3.06, 37.6], [-5.85, 4.67, 37.61], [-3.45, 10.52, 37.27], [-2.62, 6.9, 37.22], [-3.55, 5.54, 36.62], [-5.75, 7.17, 36.49], [-5.25, 5.43, 35.93], [-3.1, 3.89, 35.92], [-1.96, 7.86, 35.92], [-7.02, 5.36, 35.33], [-4.8, 3.78, 35.24], [-1.25, 8.81, 34.65], [-4.95, 8.42, 34.6], [-4.7, 6.34, 34.32], [-2.52, 4.63, 34.19], [-0.26, 7.88, 33.48], [-2.5, 9.44, 33.56], [-7.01, 5.26, 33.17], [-3.6, 5.61, 33.17], [-2.65, 6.85, 32.34], [-4.83, 8.51, 32.41], [-0.86, 7.04, 31.96], [-3.04, 8.63, 32.03], [-4.76, 4.64, 32.3], [-3.58, 10.22, 31.21], [-1.43, 8.57, 31.08], [-4.89, 3.69, 30.87], [-3.25, 3.16, 30.57], [-5.58, 4.5, 29.5], [-3.07, 10.45, 29.03]], "relaxed_positions_A": [[-2.23, 9.15, 7.68], [-4.45, 7.95, 6.82], [-4.44, 6.47, 9.25], [-2.22, 11.12, 9.41], [-2.22, 9.58, 11.58], [-4.44, 8.1, 11.58], [-4.44, 6.39, 13.8], [-2.22, 11.07, 13.8], [-2.22, 9.58, 16.03], [-4.44, 8.1, 16.03], [-4.44, 6.39, 18.25], [-2.22, 11.07, 18.25], [-2.22, 9.58, 20.47], [-4.44, 8.1, 20.47], [-4.49, 6.45, 22.74], [-2.25, 11.1, 22.58], [-2.23, 9.55, 24.71], [-4.44, 8.17, 24.99], [-4.4, 5.99, 26.76], [-6.95, 5.24, 26.23], [-6.67, 9.15, 7.68], [-0.0, 1.56, 6.82], [0.0, 0.08, 9.25], [2.22, 4.74, 9.41], [2.22, 3.19, 11.58], [0.0, 1.71, 11.58], [0.0, 0.0, 13.8], [2.22, 4.68, 13.8], [2.22, 3.19, 16.03], [0.0, 1.71, 16.03], [0.0, 0.0, 18.25], [2.22, 4.68, 18.25], [2.22, 3.19, 20.47], [0.0, 1.71, 20.47], [-0.03, 0.06, 22.81], [2.23, 4.66, 22.72], [2.22, 3.31, 25.03], [-0.05, 1.8, 25.09], [4.05, 6.6, 27.45], [2.2, 4.44, 27.45], [-2.23, 2.76, 7.68], [-0.0, 7.95, 6.82], [0.0, 6.47, 9.25], [-2.22, 4.74, 9.41], [-2.22, 3.19, 11.58], [0.0, 8.1, 11.58], [0.0, 6.39, 13.8], [-2.22, 4.68, 13.8], [-2.22, 3.19, 16.03], [0.0, 8.1, 16.03], [0.0, 6.39, 18.25], [-2.22, 4.68, 18.25], [-2.22, 3.19, 20.47], [0.0, 8.1, 20.47], [0.0, 6.38, 22.7], [-2.27, 4.73, 22.67], [-2.23, 3.32, 24.93], [0.01, 8.14, 24.92], [-0.01, 5.91, 26.63], [-2.24, 4.43, 27.39], [-0.75, 4.64, 50.76], [-0.66, 3.02, 49.53], [-7.17, 8.15, 50.56], [0.97, 2.51, 49.19], [1.95, 3.99, 48.88], [-0.18, 5.74, 49.01], [-5.31, 10.34, 48.03], [1.39, 5.51, 48.01], [0.86, 1.53, 47.75], [0.92, 7.23, 47.54], [3.2, 5.72, 47.67], [-0.28, 0.56, 46.85], [-1.38, 4.08, 46.82], [0.83, 4.71, 46.47], [-5.84, 9.48, 46.48], [-8.05, 6.21, 45.7], [-1.36, 1.48, 45.78], [1.04, 7.3, 45.4], [1.81, 3.72, 45.37], [0.92, 2.35, 44.75], [-1.29, 3.97, 44.63], [-0.8, 2.24, 44.07], [-7.53, 7.08, 44.06], [2.5, 4.66, 44.06], [-2.59, 2.15, 43.5], [-0.35, 0.58, 43.36], [3.17, 5.61, 42.76], [-0.44, 5.18, 42.72], [-0.28, 3.06, 42.38], [-6.93, 7.85, 42.37], [-4.71, 11.04, 41.67], [1.95, 6.26, 41.66], [-2.66, 1.99, 41.33], [0.95, 2.42, 41.28], [1.88, 3.78, 40.69], [-0.37, 5.34, 40.55], [-5.31, 10.27, 39.99], [1.43, 5.43, 39.98], [0.28, 1.46, 39.98], [0.93, 7.17, 39.42], [3.13, 5.54, 39.28], [-0.39, 0.51, 38.68], [-1.22, 4.14, 38.64], [0.82, 4.66, 38.29], [-5.83, 9.45, 38.3], [-8.05, 6.25, 37.58], [-1.4, 1.47, 37.59], [1.01, 7.33, 37.25], [1.83, 3.7, 37.2], [0.91, 2.34, 36.6], [-1.29, 3.97, 36.47], [-0.8, 2.24, 35.91], [-7.53, 7.08, 35.9], [2.5, 4.66, 35.9], [-2.58, 2.16, 35.3], [-0.36, 0.58, 35.21], [3.18, 5.61, 34.61], [-0.46, 5.13, 34.49], [-0.29, 3.02, 34.16], [-6.96, 7.85, 34.2], [-4.74, 11.0, 33.54], [1.96, 6.23, 33.46], [-2.56, 2.02, 33.14], [0.9, 2.3, 33.02], [1.81, 3.64, 32.3], [-0.38, 5.3, 32.36], [-5.26, 10.25, 31.96], [1.41, 5.38, 31.89], [0.15, 1.17, 31.93], [0.76, 6.85, 30.97], [3.04, 5.33, 31.04], [-0.36, 0.29, 30.52], [-8.14, 6.04, 29.29], [-1.24, 1.26, 29.29], [1.19, 8.07, 29.22], [-5.2, 7.83, 50.76], [-5.11, 6.22, 49.53], [-2.72, 4.95, 50.56], [-3.48, 5.7, 49.19], [-2.5, 7.19, 48.88], [-4.63, 8.94, 49.01], [-0.86, 7.15, 48.03], [-3.05, 8.71, 48.01], [-3.58, 4.72, 47.75], [-3.53, 10.43, 47.54], [-1.24, 8.91, 47.67], [-4.72, 3.75, 46.85], [-5.83, 7.27, 46.82], [-3.61, 7.9, 46.47], [-1.4, 6.29, 46.48], [-3.6, 3.02, 45.7], [-5.8, 4.67, 45.78], [-3.4, 10.49, 45.4], [-2.64, 6.91, 45.37], [-3.53, 5.54, 44.75], [-5.74, 7.17, 44.63], [-5.24, 5.43, 44.07], [-3.09, 3.88, 44.06], [-1.95, 7.85, 44.06], [-7.03, 5.34, 43.5], [-4.79, 3.78, 43.36], [-1.27, 8.8, 42.76], [-4.89, 8.38, 42.72], [-4.72, 6.26, 42.38], [-2.48, 4.65, 42.37], [-0.26, 7.85, 41.67], [-2.5, 9.45, 41.66], [-7.11, 5.18, 41.33], [-3.49, 5.61, 41.28], [-2.57, 6.97, 40.69], [-4.81, 8.54, 40.55], [-0.87, 7.08, 39.99], [-3.02, 8.62, 39.98], [-4.16, 4.66, 39.98], [-3.52, 10.36, 39.42], [-1.32, 8.73, 39.28], [-4.83, 3.7, 38.68], [-5.66, 7.33, 38.64], [-3.62, 7.86, 38.29], [-1.39, 6.25, 38.3], [-3.61, 3.06, 37.58], [-5.84, 4.66, 37.59], [-3.44, 10.52, 37.25], [-2.61, 6.9, 37.2], [-3.54, 5.54, 36.6], [-5.74, 7.17, 36.47], [-5.24, 5.43, 35.91], [-3.09, 3.88, 35.9], [-1.95, 7.85, 35.9], [-7.02, 5.35, 35.32], [-4.78, 3.78, 35.23], [-1.24, 8.81, 34.62], [-4.93, 8.42, 34.56], [-4.68, 6.34, 34.31], [-2.52, 4.62, 34.16], [-0.25, 7.87, 33.46], [-2.5, 9.43, 33.55], [-7.03, 5.23, 33.12], [-3.6, 5.6, 33.14], [-2.63, 6.84, 32.32], [-4.82, 8.5, 32.36], [-0.84, 7.03, 31.93], [-3.02, 8.64, 31.99], [-4.79, 4.66, 32.27], [-3.53, 10.26, 31.24], [-1.41, 8.56, 31.07], [-4.87, 3.69, 30.85], [-3.21, 3.14, 30.65], [-5.52, 4.44, 29.43], [-3.02, 10.43, 28.92]], "largest_force_eV_per_A": 0.107}, "notes_on_the_results": {"warnings": ["r²SCAN inverts InGaSb₂'s bands, at least with spin–orbit coupling, so its shifts are those of its p and s levels at Γ, which were told apart once beforehand. Its edges are less sure for that.", "The joined cell has rearranged, moving an atom of O in Bi₂Al₄O₉ by 1.3 Å, and another search could end elsewhere."]}, "run_times": ["structure search with the learned potential PET-MAD and D3 (210 atoms): 944 s on 16 vCPUs (AMD EPYC).", "r²SCAN+rVV10 potentials and edges of a bulk crystal in our DFT code, 2 runs (4 to 30 atoms): 4 to 7 s each on 16 vCPUs (AMD EPYC).", "HSE06 band edges of a bulk crystal in our DFT code (4 atoms): 6 s on 16 vCPUs (AMD EPYC).", "HSE06 band edges of a bulk crystal in our DFT code (30 atoms): 16 s on 60 vCPUs (AMD EPYC).", "r²SCAN+rVV10 relaxation of a slab in our DFT code, 5 runs (60 to 210 atoms): 50 to 1,987 s each on 16 vCPUs (AMD EPYC, Intel Xeon).", "r²SCAN+rVV10 single point of a slab in our DFT code, 5 runs (60 to 210 atoms): 60 to 523 s each on 16 vCPUs (AMD EPYC)."]}